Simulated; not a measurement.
{"property": "ideal shear strength", "host": "TiSi2", "host_structure": "C40", "load": "shear on (0 0 0 1) along [-1 2 -1 0]", "series": ["Ideal strengths of C40 TiSi2", "The ideal strength of C40 crystals in shear on (0 0 0 1) along [-1 2 -1 0]"], "definition": "The crystal's (0 0 0 1) planes, whose normal is z, are sheared evenly towards [-1 2 -1 0], which is x, with its atoms and the other five stresses relaxed. The ideal strength is the first peak of the true stress against the engineering strain, along a path that keeps the cell's periodicity and the symmetry that the load leaves. It is an upper bound for a crystal with no defects, and real ones usually fail far below it.", "method": "r²SCAN, PBEsol and RPBE each relaxed the crystal and followed its own path, in VASP 6.6.1 (a patched build), in a cell of 9 atoms with 972 k-points and Methfessel–Paxton smearing of 0.2 eV. All values are from plane waves to 600 eV and the PAW datasets Ti_sv_GW and Si. Stresses were corrected for the basis's Pulay stress. An optimiser of ours relaxed whatever the load's symmetry leaves free, until what was left should change the stress by about 1% or 0.02 GPa, though a point, even the peak, can be some 6% high where the crystal is about to give way. The highest point was then nudged, within that symmetry, and relaxed again more tightly. A fall of under 2% or 0.12 GPa isn't counted as a peak. The peak is the highest calculated point, so its strain can be off by half a step, and its stress can be about 2% low. The runs had no spin, and at the highest stress a start from parallel moments found no lower state. r²SCAN's path was tested near its highest stress, and further back if it was unstable there. The test took the phonons by finite displacements (Phonopy), at Γ alone, and long waves in every direction from the elastic constants under that stress. It misses instabilities at other wavevectors, and any that has healed by that strain. Wavevectors are in the conventional cell's reciprocal vectors. There is no spin–orbit coupling, zero-point motion or temperature.", "known_errors": "On the cases calculated so far, the main method missed its check against published measurements, most of them taken from abstracts or at second hand: a crystal's lowest limit in shear differed from the stress at an indenter's first pop-in by 38% (1.9 GPa) at the median of 22 crystals, and was the higher in 12, and the order was right in 83% of the pairs whose measurements differ by over 30%. In a sample of cases, a finer k-mesh with less smearing moved most peaks by under 1%, but several metals' by up to 7%. Where a curve pauses, the mesh can also decide whether that pause counts as the first peak, and so change the value severalfold. Single points in a second code, our DFT code, on the same structures gave most peak stresses within 2%, and all over 1 GPa within 6%. A metal's first slope is less certain than its peak. ", "peak_stress_GPa": {"r2SCAN": 17.5, "PBEsol": 17.1, "RPBE": 15.1}, "agreement": "The methods span 2.4 GPa, or 14% of their mean size.", "strain_at_the_peak_percent": {"r2SCAN": 27.0, "PBEsol": 28.0, "RPBE": 26.7}, "how_the_path_ends": {"r2SCAN, PBEsol and RPBE": "The stress passes through a smooth peak."}, "earlier_instability": "In r²SCAN the path becomes unstable at about 26.6% strain and 17.4 GPa, which is 99% of its highest stress, by a long elastic wave that runs along about (0, -1, 0) in x, y and z and moves the atoms along (0.6, 0, 0.8). Beyond that the crystal would leave this path. It may fail there, or turn into a less symmetric form that carries more, which wasn't followed.", "peak_stress_over_modulus_under_this_load_r2SCAN": 0.174, "unstrained_crystal": {"space_group": "P6_222 (180)", "conventional_cell_to_which_the_indices_refer": {"r2SCAN": {"a_ang": 4.706, "c_ang": 6.559, "gamma": 120.0}, "PBEsol": {"a_ang": 4.687, "c_ang": 6.544, "gamma": 120.0}, "RPBE": {"a_ang": 4.756, "c_ang": 6.626, "gamma": 120.0}}, "modulus_under_this_load_from_the_elastic_constants_r2SCAN_GPa": 101, "the_same_from_a_parabola_through_the_path's_first_three_points_r2SCAN_GPa": 102, "structure_r2SCAN": {"cell_ang": [[-2.353, -4.076, 0.0], [4.706, 0.0, 0.0], [0.0, 0.0, 6.559]], "atoms_ang": ["Ti -1.177 -2.038 3.280", "Ti 2.353 0.000 1.093", "Ti 1.177 -2.038 5.466", "Si 1.140 -0.658 3.280", "Si 2.353 -2.759 1.093", "Si 3.566 -0.658 5.466", "Si 1.213 -3.418 3.280", "Si 0.000 -1.317 1.093", "Si -1.213 -3.418 5.466"]}}, "path_r2SCAN": {"columns": ["strain_percent", "stress_GPa", "energy_meV_per_atom", "volume_change_percent", "strain_along_z_percent", "the_Si–Si_bond_that_stretches_most_ang"], "rows": ["0.0 | 0.0 | 0.0 | 0.0 | 0.0 | 2.552", "1.4 | 1.42 | 0.9 | 0.0 | 0.0 | 2.552", "3.5 | 3.51 | 5.4 | 0.0 | 0.0 | 2.555", "7.0 | 6.8 | 21.2 | 0.0 | 0.0 | 2.562", "10.5 | 9.54 | 46.5 | 0.0 | -0.1 | 2.575", "14.0 | 11.6 | 79.1 | -0.1 | -0.3 | 2.595", "17.5 | 13.1 | 117.2 | -0.1 | -0.6 | 2.626", "21.0 | 14.7 | 159.9 | 0.0 | -0.6 | 2.667", "24.5 | 16.8 | 208.2 | 0.3 | -0.4 | 2.715", "27.0 | 17.5 | 245.4 | 0.7 | -0.3 | 2.767", "28.0 | 17.4 | 259.3 | 1.0 | -0.2 | 2.801", "28.9 | 17.2 | 271.7 | 1.2 | -0.1 | 2.831", "29.8 | 16.7 | 283.5 | 1.6 | 0.1 | 2.884", "31.5 | 15.9 | 307.1 | 2.3 | 0.5 | 2.967"]}, "tests_of_stability_r2SCAN": {"columns": ["strain_percent", "lowest_phonon", "stiffness_of_the_softest_long_wave_GPa"], "rows": ["17.5 | 4.17 THz at Γ | 33.1", "24.5 | 3.44 THz at Γ | 41.9", "27.0 | 2.93 THz at Γ | -7.9"]}, "path_PBEsol_strain_percent_and_stress_GPa": "0.0 0.0; 1.4 1.33; 3.5 3.28; 7.0 6.35; 10.5 8.94; 14.0 10.9; 17.5 12.4; 21.0 14.1; 24.5 16.2; 28.0 17.1; 29.8 17.1; 31.5 16.1", "path_RPBE_strain_percent_and_stress_GPa": "0.0 0.0; 1.4 1.25; 3.5 3.1; 7.0 6.04; 10.5 8.53; 14.0 10.4; 17.5 11.8; 21.0 13.1; 24.5 14.7; 26.7 15.1; 28.0 15.0; 28.9 14.7; 29.8 14.3; 31.5 13.7", "at_the_highest_stress_r2SCAN": {"space_group": "C2 (5)", "stresses_xx_yy_zz_yz_xz_xy_GPa_tension_positive": [0.02, 0.01, 0.0, 0.0, 17.5, 0.0], "bonds_in_the_cell_with_their_lengths_unstrained_and_here_ang": ["2 Si–Si: 2.55 to 2.77", "2 Si–Si: 2.55 to 2.75", "2 Ti–Si: 2.59 to 2.77", "2 Si–Si: 2.63 to 2.78", "4 Ti–Si: 2.59 to 2.73", "2 Ti–Si: 2.70 to 2.84", "2 Ti–Si: 2.59 to 2.69", "10 more sets", "2 Si–Si: 2.76 to 2.68", "2 Ti–Si: 2.59 to 2.49", "2 Ti–Si: 2.76 to 2.65"], "new_neighbours_ang": ["1 Ti–Ti: 2.58", "2 Si–Si: 2.58", "2 Si–Si: 2.91", "2 Ti–Ti: 2.95"], "structure": {"cell_ang": [[-2.352, -4.119, 0.0], [4.704, 0.0, 0.0], [1.774, 0.0, 6.541]], "atoms_ang": ["Ti -0.486 -2.109 3.268", "Ti 2.648 0.173 1.090", "Ti 2.850 -2.109 5.454", "Si 1.901 -0.827 3.287", "Si 2.648 -2.579 1.090", "Si 5.168 -0.827 5.434", "Si 1.873 -3.503 3.269", "Si 0.296 -1.193 1.090", "Si 0.491 -3.503 5.452"]}}, "run_times": ["r²SCAN relaxation of the crystal, in VASP (9 atoms): 406 s on 32 vCPUs (Intel Xeon).", "r²SCAN relaxations along the path, in VASP, 3 runs (9 atoms): 1,295 to 1,553 s each on 32 vCPUs (AMD EPYC, Intel Xeon).", "r²SCAN single point at the peak, and a trial of moments, in VASP (9 atoms): 385 s on 32 vCPUs (AMD EPYC).", "r²SCAN phonons and stiffness of the unstrained crystal, in VASP (36 atoms): 4,955 s on 32 vCPUs (AMD EPYC).", "r²SCAN phonons and stiffness of the strained crystal, in VASP, 3 runs (9 atoms): 4,311 to 6,427 s each on 32 vCPUs (AMD EPYC).", "PBEsol relaxation of the crystal, in VASP (9 atoms): 133 s on 32 vCPUs (AMD EPYC).", "PBEsol relaxations along the path, in VASP, 2 runs (9 atoms): 324 to 1,277 s each on 32 vCPUs (AMD EPYC, Intel Xeon).", "RPBE relaxation of the crystal, in VASP (9 atoms): 125 s on 32 vCPUs (AMD EPYC).", "RPBE relaxations along the path, in VASP, 2 runs (9 atoms): 274 to 1,281 s each on 32 vCPUs (AMD EPYC, Intel Xeon)."]}